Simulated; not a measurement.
{"formula": "Ra3P4", "space_group": "Fdd2", "property": "orbital make-up of the electronic states", "method": {"name": "r²SCAN+rVV10, with Löwdin's projections of the states", "program": "our DFT code", "known_error": "In our tests on 61 crystals, our DFT code and VASP agreed within 0.05 eV on a centre and 1 point on a share nine times in ten, but another choice of orbitals often changes a share by 10 to 60% of itself, and typically moves a centre by 0.1 eV, or by 0.3 for an early metal's d and 0.7 for a metal's p."}, "notes": ["Our DFT code projects the states on free atoms' orbitals, made orthogonal by Löwdin's method, and our own script averages over energy, so counts and shares are approximate.", "A shell's centre is the mean energy of the middle 80% of its filled states, over all its element's atoms, and its marks are the means around their 10% and 90% points. Its count includes its share of the bonds, so a formally empty shell has one too.", "Energies are from the valence-band top, and states are counted down to −17 eV. A shell may have gaps between its marks, so its centre is a mean and needn't be a level. Weight in a distant band can pull a mark far out, and the centre too.", "The shares of the highest filled and the lowest empty state are means over any states that are degenerate with them. Those within 0.3 eV can differ, since a flatter band nearby can outweigh that state.", "The rest of the states lies in shells that aren't named, such as most elements' outer s, or in no orbital, as between the atoms. Most metals' empty p shells aren't projected on, so their neighbours' counts and shares take in part of that weight.", "The empty d shell of Ra is projected on for the shares, and not for the counts.", "The d shell of Ra is wide enough to take in part of the neighbours' states, so its weight in the filled states can be too high.", "The values leave out spin–orbit coupling.", "The remaining notes are on the crystal's structure and ground state.", "Nearly all the compounds of Ra from which the hull is built are copies of like elements' compounds, so a missing competing phase is likelier than usual."], "caution": "The crystal's structure or ground state is in some doubt; see the notes after the results.", "structure": {"cell": {"a": 15.193, "b": 18.567, "c": 6.394}, "sites": [["Ra", "8a", 0, 0, 0], ["Ra", "16b", 0.0074, 0.1704, 0.4881], ["P", "16b", 0.0757, 0.4964, 0.0076], ["P", "16b", 0.1, 0.1727, 0.9728]], "relaxed_in": "r²SCAN+rVV10", "starting_structure": "a guess, made by putting other elements into another crystal's structure, with its cell estimated from like compounds, by learned potentials and a fit to DFT's volumes"}, "values": {"filled_shells": {"P 3p": {"electrons_per_atom": 4.2, "centre_eV": -2.53, "lower_mark_eV": -7.5, "upper_mark_eV": -0.6}}, "shares_within_0.3_eV_of_the_valence_band_top_percent": {"P 3p": 78, "Ra 6d": 11, "the rest": 10}, "shares_within_0.3_eV_of_the_conduction_band_bottom_percent": {"Ra 6d": 61, "P 3p": 25, "the rest": 15}, "shares_of_the_highest_filled_state_percent": {"P 3p": 81, "Ra 6d": 9, "the rest": 10}, "shares_of_the_lowest_empty_state_percent": {"Ra 6d": 58, "P 3p": 26, "the rest": 16}}, "ground_state": {"method": "r²SCAN+rVV10", "program": "our DFT code", "energy_above_hull_meV_per_atom": 0, "magnetic_order": "none"}, "notes_on_the_results": {"notes": ["The remaining notes are on the crystal's structure and ground state.", "At its size, the gap in r²SCAN+rVV10 is typically 20 to 40% too narrow, by our tests, and can be under half the real one."]}, "run_times": {"this_property": ["Our DFT code, r²SCAN+rVV10 single point with density of states, 2 runs (14 atoms, 5×5×5 k-mesh, 10×10×10 k-mesh for the density of states): 2.0 to 3.4 min each on 16 vCPUs.", "Of these, the runs added for the analysis of the shells (methods run: r²SCAN+rVV10) used 54 vCPU-minutes.", "Of these, the runs added for the analysis of the band edges (methods run: r²SCAN+rVV10) used 33 vCPU-minutes.", "A calculation may also rest on runs that weren't added for it."]}}